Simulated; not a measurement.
{"formula": "CaP3", "space_group": "C2/m", "property": "band gap", "method": {"name": "HSE06, without phonons or spin–orbit coupling, but for the values that name the coupling", "program": "dft", "known_error": "In our tests on 27 semiconductors to which it gave under 1 eV, HSE06 missed the measured gap by 0.2 eV on average."}, "notes": ["The change that spin–orbit coupling makes to the gap is from HSE06 made self-consistent with it.", "Coordinates of k are in the reciprocal axes of the conventional cell."], "caution": "Some of these results are doubtful; see the notes after them.", "values": {"band_gap_eV": 0.08, "gap_type": "direct", "valence_top_at": "zone-boundary point k = (0, 0, 0.5)", "conduction_bottom_at": "zone-boundary point k = (0, 0, 0.5)", "least_direct_gap_eV": 0.08, "band_gap_with_spin_orbit_eV": 0.08, "least_direct_gap_with_spin_orbit_eV": 0.08}, "structure": {"cell": {"a": 8.655, "b": 7.243, "c": 5.62, "beta": 112.94}, "sites": [["Ca", "4i", 0.1629, 0, 0.3602], ["P", "4i", 0.4961, 0, 0.1977], ["P", "8j", 0.1413, 0.2452, 0.8107]], "relaxed_in": "r²SCAN", "starting_structure": "a guess, made by putting other elements into another crystal's structure, and relaxing or resizing it with learned potentials"}, "ground_state": {"method": "r²SCAN", "program": "dft", "energy_above_hull_meV_per_atom": 0, "band_gap_eV": 0.0, "magnetic_order": "none"}, "notes_on_the_results": {"notes": ["In so narrow a gap the coupling may have inverted the bands, which this calculation doesn't check.", "The remaining notes are on the crystal's structure and ground state.", "The ground state's bands, in r²SCAN, touch or overlap only slightly, and that functional can close a real gap."]}, "run_times": {"this_property": ["HSE06 single point with band energies, 6 runs (8 atoms): from 9 s (75 k-points, bands at 5 k-points) to 14 s (100 k-points, bands at 5 k-points) on 16 vCPUs (AMD EPYC), summing to 70 s.", "r²SCAN+SOC single point with band energies (8 atoms, 75 k-points, with a search for the band edges over many further k-points): 10 s on 16 vCPUs (AMD EPYC).", "HSE06+SOC single point with band energies, 3 runs (8 atoms, 75 k-points): from 75 s (bands at 5 k-points) to 83 s (bands at 3 k-points) on 16 vCPUs (AMD EPYC), summing to 3.9 min.", "Together these used 84 vCPU-minutes."]}}